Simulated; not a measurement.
{"series": "Thermal ALD from MoI4 and SiH2Cl2", "what_changes": "the film or its face", "about": "These values are gathered from the members' own records, and the series may have further members that aren't given here. A pair of members is compared in the methods that have both. The methods disagree on it if two put it in opposite orders, each by more than any stated margin, and it's otherwise too close to tell if one is within that margin. Signs are counted likewise. A percentage is null where the mean size is within the margin. Agreement between methods doesn't show that they're right.", "quantities": [{"quantity": "the lowest temperature at which the precursor by itself goes on depositing its metal, or a carbide, nitride, oxide or phosphide of it, in K", "methods_and_checks": ["Our own mean-field simulations of thermal ALD on one face of the film, every 25 °C from 50 to 650 °C, with rate constants from plane-wave DFT: rev-vdW-DF2's structures and vibrations, and each functional's single points. Doses are 10 Pa of the precursor for 2 s and 100 Pa of each co-reactant for 10 s. optB88-vdW is close kin to rev-vdW-DF2, and RPBE has no dispersion, which can give a molecule a false barrier to landing. The model has only the film's own surface and buries free carbon only where a quantity says so, so it can miss the decomposition that ends a real window. It assumes that by-products never return, so that an uphill cycle can run, that a dose of Si or B limits itself, and that just one layer of a compound film can react in a cycle, and mixes freely. It also assumes that H and a co-reactant's own species don't crowd the precursor's, though in DFT's layers they do. Many windows rest on that, so a note gives rev-vdW-DF2's value with shared crowding where it differs. Each cycle has its own list of steps, whose choice can change a carbon-bearing precursor's growth hundreds of times, and decide whether there is any. A full layer can jam, since a step's products need their whole size in it, which can give a false lack of growth. Growth can be very sensitive to those sizes: making one residue 7% smaller cut one cycle's a hundredfold, and giving fragments that differ only in H their own sizes, in place of one, moved some onsets by over 200 K, in several functionals alike. Growth counts as the film's where it's near its composition, the precursor doesn't go on depositing with its residues, and no one foreign solid stays favoured, with over one atom a nm² of its foreign elements on the face, through all the doses (in unlimited growth, the precursor's) of the last cycle, or of most of the last ones where they swing. One usually is after some dose, so a real film may be impure. Growth doesn't count as self-limited where a longer dose of the precursor, or of a co-reactant with Al or Zn, was found to raise the deposit steeply, to several layers. All four functionals put every checked deposition from a halide, a carbonyl or RuO4 too far uphill, by about half of its enthalpy's mean size, so a lack of growth, or etching, may be false even where they agree. This model missed our pass mark against published processes (70% of each outcome right, and temperatures within 50 K, better than guessing their median and 75% in order). So did an earlier version, whose cases guided its changes. It ran at its own doses, on flat faces, and is fitted to no case, but wasn't built blind to any. Growth counted, self-limited or not, at any temperature that the paper tried, unless one foreign solid stayed favoured. The figures are rev-vdW-DF2's. Its new cases are too few for a pass. Of 6 processes that grew the metal, it grew it in 3, but all of those are just old cases with one more dose. In 6 that grew an oxide or a nitride, it grew no metal, but nothing else either. For 7 precursors, its temperatures of decomposition were a mean 219 K from the published ones (42% of the absolute temperature; +162 K with its sign), or 120 K (23%; +40 K) if their carbon can become graphite, against 85 K for guessing their median. Many of the published ones are only upper bounds, and one is disputed. On the old cases, which are no test of the changes, it grew the metal in 19 of the 24 that did (RPBE in 4, and rev-vdW-DF2 in 2 if every adsorbate crowds every other), and wrongly in 3 of the 11 that didn't. It was off by 78 K (16%; +58 K) in 18 lowest reported temperatures of growth, against 47 K for guessing, and by 267 K (50%; +255 K) in 8 of decomposition, or 126 K (24%; +37 K) with graphite, against 86 K. Temperatures outside 50 to 650 °C count as those ends, and without graphite 9 of the 15 precursors didn't decompose below 650 °C. Most of the processes that grew the metal burn the ligands of Ru, Rh or Ir, and none confirms the model's growth from a chloride, or of a silicide or an aluminide. The model also missed our pass mark on published processes for Co, Cu, Ni, Pt, W and four nitrides, with no silicide or aluminide among them. They were listed beforehand, but the model was then changed after runs on closely related cycles, and a few weren't calculated. In rev-vdW-DF2 it grew the metal in 13 of 15 that did (7 if every adsorbate crowds every other, and 4 in RPBE), though two of those were only a Cu precursor's own decomposition. The count stayed at 13 until more of nitrogen's steps were added, which made it 14, but that came after these results had been seen, so the gain is no test. It grew the metal in just 2 of 12 more that had been set aside as poorer tests. It grew a conducting nitride in 2 of 10 that did, and only from 450 °C. Of 28 that gave an oxide, another nitride or nothing, it wrongly grew the conductor in 11 (4 with that crowding), and nothing in 14. With O₂ or O₃ as the only co-reactant, all 12 processes of Co, Cu, Ni and W really gave oxides, but it gave the metal in 7. It was off by a mean 122 K (23% of the absolute temperature; +89 K with its sign) in 11 lowest reported temperatures of growth, most of all on the nitrides, against 79 K for guessing their median. In 11 temperatures of decomposition, many only bounds and none on Cu or Ni, it was off by 264 K (51%; +264 K), or 135 K (26%; +84 K) with graphite, against 66 K. Those figures count as 650 °C the 2 that didn't grow below that, and the 7 that didn't decompose (1 with graphite)."], "members": [{"member": "Mo₃Si(110)", "note": "Any metal from the precursor by itself grows at this compound face's rates, though it would soon cover the face, so such growth may be false. MoI3 leaves as fast as its vapour pressure in the model allows at 425 to 450 °C in r²SCAN+rVV10. That rate is an upper bound, and the pressure can be several powers of ten off, so any etching, onset or end of growth there is unsure. In rev-vdW-DF2 MoI4's dose is over 10,000 times its vapour pressure at 50 to 75 °C, so it would probably just condense there. The model doesn't let it, so any growth there may be false.", "rev-vdW-DF2": 423.0, "r²SCAN+rVV10": 498.0, "optB88-vdW": 448.0, "RPBE": 398.0}, {"member": "Mo₅Si₃(110)", "note": "Any metal from the precursor by itself grows at this compound face's rates, though it would soon cover the face, so such growth may be false. MoI3 leaves as fast as its vapour pressure in the model allows at 400 to 500 °C in rev-vdW-DF2; 425 to 550 °C in r²SCAN+rVV10; 425 to 500 °C in optB88-vdW. That rate is an upper bound, and the pressure can be several powers of ten off, so any etching, onset or end of growth there is unsure. In rev-vdW-DF2 MoI4's dose is over 10,000 times its vapour pressure at 50 to 75 °C, so it would probably just condense there. The model doesn't let it, so any growth there may be false.", "rev-vdW-DF2": 698.0, "r²SCAN+rVV10": 798.0, "optB88-vdW": 673.0, "RPBE": 623.0}], "agreement": {"margin": 25.0, "all methods but RPBE": {"on_each_member's_sign": {"agree": 2, "disagree": 0}, "on_each_pair's_order": {"agree": 1, "disagree": 0}}, "all methods": {"on_each_member's_sign": {"agree": 2, "disagree": 0}, "on_each_pair's_order": {"agree": 1, "disagree": 0}}, "r²SCAN+rVV10 against rev-vdW-DF2": {"on_each_member's_sign": {"agree": 2, "disagree": 0}, "on_each_pair's_order": {"agree": 1, "disagree": 0}, "mean_difference": 87.5, "mean_absolute_difference_as_percent_of_the_mean_size": 15.6, "mean_absolute_difference_in_changes_between_members_as_percent_of_their_mean_size": 9.1}, "optB88-vdW against rev-vdW-DF2": {"on_each_member's_sign": {"agree": 2, "disagree": 0}, "on_each_pair's_order": {"agree": 1, "disagree": 0}, "mean_difference": 0.0, "mean_absolute_difference_as_percent_of_the_mean_size": 4.5, "mean_absolute_difference_in_changes_between_members_as_percent_of_their_mean_size": 18.2}, "RPBE against rev-vdW-DF2": {"on_each_member's_sign": {"agree": 2, "disagree": 0}, "on_each_pair's_order": {"agree": 1, "disagree": 0}, "mean_difference": -50.0, "mean_absolute_difference_as_percent_of_the_mean_size": 8.9, "mean_absolute_difference_in_changes_between_members_as_percent_of_their_mean_size": 18.2}}}, {"quantity": "the width of the film's window of self-limited growth up to 400 °C, in K (25 for each temperature in it)", "methods_and_checks": ["Our own mean-field simulations of thermal ALD on one face of the film, every 25 °C from 50 to 650 °C, with rate constants from plane-wave DFT: rev-vdW-DF2's structures and vibrations, and each functional's single points. Doses are 10 Pa of the precursor for 2 s and 100 Pa of each co-reactant for 10 s. optB88-vdW is close kin to rev-vdW-DF2, and RPBE has no dispersion, which can give a molecule a false barrier to landing. The model has only the film's own surface and buries free carbon only where a quantity says so, so it can miss the decomposition that ends a real window. It assumes that by-products never return, so that an uphill cycle can run, that a dose of Si or B limits itself, and that just one layer of a compound film can react in a cycle, and mixes freely. It also assumes that H and a co-reactant's own species don't crowd the precursor's, though in DFT's layers they do. Many windows rest on that, so a note gives rev-vdW-DF2's value with shared crowding where it differs. Each cycle has its own list of steps, whose choice can change a carbon-bearing precursor's growth hundreds of times, and decide whether there is any. A full layer can jam, since a step's products need their whole size in it, which can give a false lack of growth. Growth can be very sensitive to those sizes: making one residue 7% smaller cut one cycle's a hundredfold, and giving fragments that differ only in H their own sizes, in place of one, moved some onsets by over 200 K, in several functionals alike. Growth counts as the film's where it's near its composition, the precursor doesn't go on depositing with its residues, and no one foreign solid stays favoured, with over one atom a nm² of its foreign elements on the face, through all the doses (in unlimited growth, the precursor's) of the last cycle, or of most of the last ones where they swing. One usually is after some dose, so a real film may be impure. Growth doesn't count as self-limited where a longer dose of the precursor, or of a co-reactant with Al or Zn, was found to raise the deposit steeply, to several layers. All four functionals put every checked deposition from a halide, a carbonyl or RuO4 too far uphill, by about half of its enthalpy's mean size, so a lack of growth, or etching, may be false even where they agree. This model missed our pass mark against published processes (70% of each outcome right, and temperatures within 50 K, better than guessing their median and 75% in order). So did an earlier version, whose cases guided its changes. It ran at its own doses, on flat faces, and is fitted to no case, but wasn't built blind to any. Growth counted, self-limited or not, at any temperature that the paper tried, unless one foreign solid stayed favoured. The figures are rev-vdW-DF2's. Its new cases are too few for a pass. Of 6 processes that grew the metal, it grew it in 3, but all of those are just old cases with one more dose. In 6 that grew an oxide or a nitride, it grew no metal, but nothing else either. For 7 precursors, its temperatures of decomposition were a mean 219 K from the published ones (42% of the absolute temperature; +162 K with its sign), or 120 K (23%; +40 K) if their carbon can become graphite, against 85 K for guessing their median. Many of the published ones are only upper bounds, and one is disputed. On the old cases, which are no test of the changes, it grew the metal in 19 of the 24 that did (RPBE in 4, and rev-vdW-DF2 in 2 if every adsorbate crowds every other), and wrongly in 3 of the 11 that didn't. It was off by 78 K (16%; +58 K) in 18 lowest reported temperatures of growth, against 47 K for guessing, and by 267 K (50%; +255 K) in 8 of decomposition, or 126 K (24%; +37 K) with graphite, against 86 K. Temperatures outside 50 to 650 °C count as those ends, and without graphite 9 of the 15 precursors didn't decompose below 650 °C. Most of the processes that grew the metal burn the ligands of Ru, Rh or Ir, and none confirms the model's growth from a chloride, or of a silicide or an aluminide. The model also missed our pass mark on published processes for Co, Cu, Ni, Pt, W and four nitrides, with no silicide or aluminide among them. They were listed beforehand, but the model was then changed after runs on closely related cycles, and a few weren't calculated. In rev-vdW-DF2 it grew the metal in 13 of 15 that did (7 if every adsorbate crowds every other, and 4 in RPBE), though two of those were only a Cu precursor's own decomposition. The count stayed at 13 until more of nitrogen's steps were added, which made it 14, but that came after these results had been seen, so the gain is no test. It grew the metal in just 2 of 12 more that had been set aside as poorer tests. It grew a conducting nitride in 2 of 10 that did, and only from 450 °C. Of 28 that gave an oxide, another nitride or nothing, it wrongly grew the conductor in 11 (4 with that crowding), and nothing in 14. With O₂ or O₃ as the only co-reactant, all 12 processes of Co, Cu, Ni and W really gave oxides, but it gave the metal in 7. It was off by a mean 122 K (23% of the absolute temperature; +89 K with its sign) in 11 lowest reported temperatures of growth, most of all on the nitrides, against 79 K for guessing their median. In 11 temperatures of decomposition, many only bounds and none on Cu or Ni, it was off by 264 K (51%; +264 K), or 135 K (26%; +84 K) with graphite, against 66 K. Those figures count as 650 °C the 2 that didn't grow below that, and the 7 that didn't decompose (1 with graphite)."], "members": [{"member": "Mo₃Si(110)", "note": "Any metal from the precursor by itself grows at this compound face's rates, though it would soon cover the face, so such growth may be false. MoI3 leaves as fast as its vapour pressure in the model allows at 425 to 450 °C in r²SCAN+rVV10. That rate is an upper bound, and the pressure can be several powers of ten off, so any etching, onset or end of growth there is unsure. In rev-vdW-DF2 MoI4's dose is over 10,000 times its vapour pressure at 50 to 75 °C, so it would probably just condense there. The model doesn't let it, so any growth there may be false. In rev-vdW-DF2 at 150 to 275 °C a dose converts or removes nearly all of the main solid in the one layer within reach, so with a deeper reach it might go on.", "rev-vdW-DF2": 0.0, "r²SCAN+rVV10": 0.0, "optB88-vdW": 0.0, "RPBE": 0.0}, {"member": "Mo₅Si₃(110)", "note": "Any metal from the precursor by itself grows at this compound face's rates, though it would soon cover the face, so such growth may be false. MoI3 leaves as fast as its vapour pressure in the model allows at 400 to 500 °C in rev-vdW-DF2; 425 to 550 °C in r²SCAN+rVV10; 425 to 525 °C in optB88-vdW. That rate is an upper bound, and the pressure can be several powers of ten off, so any etching, onset or end of growth there is unsure. In rev-vdW-DF2 MoI4's dose is over 10,000 times its vapour pressure at 50 to 75 °C, so it would probably just condense there. The model doesn't let it, so any growth there may be false.", "rev-vdW-DF2": 0.0, "r²SCAN+rVV10": 0.0, "optB88-vdW": 0.0, "RPBE": 0.0}], "agreement": {"margin": 25.0, "all methods but RPBE": {"on_each_member's_sign": {"agree": 0, "disagree": 0, "too_close_to_tell": 2}, "on_each_pair's_order": {"agree": 0, "disagree": 0, "too_close_to_tell": 1}}, "all methods": {"on_each_member's_sign": {"agree": 0, "disagree": 0, "too_close_to_tell": 2}, "on_each_pair's_order": {"agree": 0, "disagree": 0, "too_close_to_tell": 1}}, "r²SCAN+rVV10 against rev-vdW-DF2": {"on_each_member's_sign": {"agree": 0, "disagree": 0, "too_close_to_tell": 2}, "on_each_pair's_order": {"agree": 0, "disagree": 0, "too_close_to_tell": 1}, "mean_difference": 0.0, "mean_absolute_difference_as_percent_of_the_mean_size": null, "mean_absolute_difference_in_changes_between_members_as_percent_of_their_mean_size": null}, "optB88-vdW against rev-vdW-DF2": {"on_each_member's_sign": {"agree": 0, "disagree": 0, "too_close_to_tell": 2}, "on_each_pair's_order": {"agree": 0, "disagree": 0, "too_close_to_tell": 1}, "mean_difference": 0.0, "mean_absolute_difference_as_percent_of_the_mean_size": null, "mean_absolute_difference_in_changes_between_members_as_percent_of_their_mean_size": null}, "RPBE against rev-vdW-DF2": {"on_each_member's_sign": {"agree": 0, "disagree": 0, "too_close_to_tell": 2}, "on_each_pair's_order": {"agree": 0, "disagree": 0, "too_close_to_tell": 1}, "mean_difference": 0.0, "mean_absolute_difference_as_percent_of_the_mean_size": null, "mean_absolute_difference_in_changes_between_members_as_percent_of_their_mean_size": null}}}]}